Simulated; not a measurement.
{"reaction": "InF3 + BCl3 → InClF2 + BCl2F", "what": "Exchange of ligands in the gas: F on In changes places with Cl on the B of BCl3.", "about": "One reaction of two uncharged molecules in the gas. The first is a precursor for atomic layer or chemical vapour deposition, a fragment of one or the product of its earlier exchanges, and the other a co-reactant, etchant, by-product or radical that it may meet. Such reactions run where doses overlap, and are only analogues of those on a surface. The reaction was listed by rule, so the same pair may react faster in another way, and its molecules may never have been made. Each is taken as a monomer, though some, such as BH3 and many of Al's, dimerise. Formulas show which atoms are joined, and no multiple bonds.", "method": {"program": "PySCF 2.15.1, in Gaussian basis sets with density fitting. Elements beyond Kr have scalar-relativistic core potentials, and lighter ones no relativity.", "search": "The learned potential OrbMol-v2 searched each molecule's shapes, conformers and spins. It sought the path from random guesses with the bonds half made, and by drawing the free molecules together, and followed each saddle down on both sides. Isomers of one complex are taken to interconvert freely.", "structures": "The lowest few forms of each molecule and the lowest path's saddles were relaxed in ωB97X-D3(BJ), in def2-TZVP with def2-SVP on C and H. So were that path's intermediates, and the reactants' complex and the deepest one where the potential binds them by over 34 kJ/mol, in one whole spin. That functional also gave the harmonic vibrations (by finite differences), the dipoles, the Mayer bond orders and the Hirshfeld charges, whose free atoms are spherical, spin-restricted Hartree–Fock ones.", "energies": "Single points on those structures in def2-TZVPD, with no counterpoise correction. ωB97M-V is the main method, and each molecule has the spin that is lowest in it. Open shells are unrestricted, and so is a singlet saddle, pair's complex or molecule with a partly filled d shell, where ωB97X-D3(BJ) finds that lower. Those states were tested for stability only in that functional, from which the others start. The d⁰ molecules of Cr, Ru and Os were tested too, unless a doubt says otherwise, but are taken as open shells only where all four functionals prefer that by 8 kJ/mol or more, since exact exchange favours it. Other singlet molecules are restricted and untested. r²SCAN has no exact exchange, and usually puts barriers too low. Spin–orbit coupling is left out, but for the levels of free O, OH and halogen atoms, which are from separate first-order PBE0 runs in our DFT code.", "CCSD(T)": "On restricted Hartree–Fock orbitals with a frozen core, in def2-TZVPP, plus MP2's change on going to def2-QZVPP. It isn't extrapolated to a complete basis. Transition metals' outer s and p shells, and the d shells of Ga to Br and In to I, are correlated in these valence bases with no counterpoise correction, which overbinds their saddles and complexes (by up to 26 kJ/mol, or 39%, in a few tests in MP2).", "thermal_terms": "Ideal gases at 1 bar, of rigid rotors with unscaled harmonic vibrations, each in one conformer. The entropy of modes under about 100 cm⁻¹ is damped by Grimme's formula. All the methods share these terms.", "rates": "Transition-state theory from the free reactants over each saddle, with Eckart's tunnelling. That is in series with their meeting, as hard spheres 5 Å across, and with the products' parting, by detailed balance with such a meeting (or for a single product, with its falling apart at kT/h). They're forward rates, in the limit of high pressure, with any complex in a steady state. An error of 10 kJ/mol changes one eightfold at 300 °C. The shared entropies' error can be tenfold too, and isn't in the spread."}, "known_errors": ["Against measurements on small molecules, ωB97M-V missed three of our five marks. Its reaction enthalpies are off by 7 kJ/mol on average (8%) in 27 cases with no transition metal, which passed, and by 20 (24%) in 14 with one, which missed. Its 16 rates of abstraction are off threefold on average, which passed. Its 12 other rates are off twentyfold, and their changes between like cases by 106%, which missed. The worst are its only two of transition metals: Ti(NMe2)4 with NH3 is ten million times too slow, for no known reason, and Fe(CO)4 with H2, which changes spin, 20,000 times too fast. Its 20 activation energies are off by 7 kJ/mol (42%), which missed. In that order CCSD(T), which lacks that Ti case, is off by 6%, 16%, elevenfold, eightfold and 21%. Four more cases have no calculated rate. Nearly all the rates are of silanes and germanes, and none is of Mo, W, Ru, Rh or Ir, nor of an exchange between centres, a silylation, an addition to an oxo or a transfer of O.", "In 47 random cases with a rate, most of them small, a separate search from other random starts gave one over ten times higher in 1 (2%), by 300,000 times, and over ten times lower in 2.", "DFT refines only the potential's lowest saddle for a stage, unless that fails. "], "molecules": {"InF3": {"spin": "singlet", "reacting_bonds": ["In–F 1.92 Å, order 0.91"], "charges_e": ["In +0.99"], "dipole_D": 0.01, "symmetry_number": 6}, "BCl3": {"spin": "singlet", "reacting_bonds": ["B–Cl 1.74 Å, order 1.33"], "charges_e": ["B +0.16"], "dipole_D": 0.0, "symmetry_number": 6}, "InClF2": {"spin": "singlet", "reacting_bonds": ["In–Cl 2.27 Å, order 1.09"], "charges_e": ["In +0.87"], "dipole_D": 1.14, "symmetry_number": 2}, "BCl2F": {"spin": "singlet", "reacting_bonds": ["B–F 1.32 Å, order 1.27"], "charges_e": ["B +0.25"], "dipole_D": 0.28, "symmetry_number": 2}}, "reaction_enthalpy_at_298_K_kJ_mol": {"ωB97M-V": -122.3, "PW6B95-D3(BJ)": -123.4, "PBE0-D3(BJ)": -120.5, "r²SCAN-D4": -120.0, "CCSD(T)": -121.7, "range": "3.4 kJ/mol, 3% of their mean size", "signs": "agree"}, "of_which_zero_point_kJ_mol": 2.4, "reaction_entropy_at_298_K_J_mol_K": 16.1, "ωB97M-V_reaction_free_energy_at_1_bar_kJ_mol": {"100 °C": -128.2, "200 °C": -129.7, "300 °C": -131.1, "400 °C": -132.4}, "paths": [{"whole_spin": "singlet", "tries": 64, "path": "The lowest found. A lower one may exist.", "stages": [{"no_barrier": "On the potential the free reactants can fall together into the products' complex with no barrier. ωB97X-D3(BJ) single points at 23 places on that approach, from +0 to -212 kJ/mol over those molecules in their lowest spins, show none over 4 kJ/mol, though one between two of them wouldn't show, and that functional and basis tend to bind more than ωB97M-V does."}], "lowest_complexes_found": [{"what": "the products' complex", "enthalpy_over_the_free_reactants_at_298_K_kJ_mol": {"ωB97M-V": -198.6, "PW6B95-D3(BJ)": -192.9, "PBE0-D3(BJ)": -188.9, "r²SCAN-D4": -194.1, "range": "9.7 kJ/mol, 5% of their mean size", "signs": "agree"}, "entropy_at_298_K_J_mol_K": -161.0, "parting": ["In–F 2.14 Å, order 0.33", "B–Cl 4.25 Å, order 0.00"], "forming": ["In–Cl 2.25 Å, order 1.15", "B–F 1.50 Å, order 0.77"], "other_bonds_between_the_two": ["F–B 1.50 Å, order 0.77"], "charge_on_the_first_reactants_atoms_e": 0.25}, {"what": "the reactants' complex", "enthalpy_over_the_free_reactants_at_298_K_kJ_mol": {"ωB97M-V": -39.8, "PW6B95-D3(BJ)": -37.6, "PBE0-D3(BJ)": -36.7, "r²SCAN-D4": -42.7, "range": "6.0 kJ/mol, 15% of their mean size", "signs": "agree"}, "entropy_at_298_K_J_mol_K": -134.2, "parting": ["In–F 1.94 Å, order 0.85", "B–Cl 1.78 Å, order 1.14"], "forming": ["In–Cl 2.69 Å, order 0.27", "B–F 3.85 Å, order 0.00"], "charge_on_the_first_reactants_atoms_e": -0.29}]}], "rates": {"no_saddle": "The methods enter only by the reaction's free energy, so their agreement says nothing of the rate's error.", "°C": [100, 200, 300, 400], "log10_rate_constant_cm3_per_molecule_and_s": {"hard spheres": [-9.6, -9.5, -9.5, -9.4]}, "ωB97M-V_log10_chance_per_collision": [0.0, 0.0, 0.0, 0.0], "ωB97M-V_limited_at_300_°C_by": "the reactants' meeting, so this is only a ceiling, and the need to line up can make the real rate far lower"}, "run_times": ["search over shapes, conformers and spins, with the learned potential OrbMol-v2, 4 runs (4 atoms): 11 to 21 s each on 4 vCPUs (AMD EPYC).", "ωB97X-D3(BJ) relaxations and vibrations, and single points in four functionals, in PySCF, 4 runs (4 atoms): 51 to 86 s each on 4 vCPUs (AMD EPYC).", "search for a reaction's path, with the learned potential OrbMol-v2 (8 atoms): 149 s on 16 vCPUs (AMD EPYC).", "ωB97X-D3(BJ) single points along a path, in PySCF (8 atoms): 325 s on 8 vCPUs (AMD EPYC).", "ωB97X-D3(BJ) relaxation of a complex, its vibrations, and single points in four functionals, in PySCF, 2 runs (8 atoms): 562 to 644 s each on 8 vCPUs (AMD EPYC, Intel Xeon).", "CCSD(T) in a triple-zeta basis, and MP2 in that and a quadruple-zeta one, in PySCF, 3 runs (4 atoms): 59 to 72 s each on 4 vCPUs (AMD EPYC).", "CCSD(T) in a triple-zeta basis, and MP2 in that and a quadruple-zeta one, in PySCF (4 atoms): 62 s on 8 vCPUs (AMD EPYC)."]}